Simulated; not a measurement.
{"series": "Defects on a site of La in hexagonal La2O3, at the charge -2", "what_changes": "the guest", "about": "These values are gathered from the members' own records, and the series may have further members that aren't given here. A pair of members is compared in the methods that have both. The methods disagree on it if two put it in opposite orders, each by more than any stated margin, and it's otherwise too close to tell if one is within that margin. Signs are counted likewise. A percentage is null where the mean size is within the margin. Agreement between methods doesn't show that they're right.", "quantities": [{"quantity": "the relaxation volume with the Fermi level tied to the valence band's edge, in Å³", "methods_and_checks": ["Plane-wave PAW DFT, from supercells' stresses, with each method on its own lattice. Against measurements, and as a share of their mean size, HSE06 missed the volumes of 12 dopants in Si, Ge, GaAs and diamond by 20% on average, the pressure shifts of 16 levels in Si, Ge, GaAs and InP by 19%, and the traceless dipoles of 6 defects in Si and diamond by 26%, with every clear sign right. Most of those levels' shifts are largely the band's own. No other host was checked, and so no oxide or nitride."], "members": [{"member": "Co on a site of La", "HSE06": 6.0, "DD-r²SCAN": 4.1}, {"member": "Cu on a site of La", "HSE06": 7.6, "DD-r²SCAN": 5.5}, {"member": "Ni on a site of La"}, {"member": "Sb on a site of La", "HSE06": 20.2, "DD-r²SCAN": 18.0, "r²SCAN": 17.7}]}]}